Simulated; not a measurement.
{"formula": "Sr2Sb2S5", "space_group": "P2_1/c", "property": "band gap", "method": {"name": "HSE06, without phonons or spin–orbit coupling, but for the values that name the coupling", "program": "dft", "known_error": "In our tests on 150 semiconductors to which it gave 1 to 4 eV, HSE06 missed the measured gap by 0.3 eV on average, and was up to about 1 eV too narrow in ionic ones."}, "notes": ["The change that spin–orbit coupling makes to the gap is from HSE06 made self-consistent with it.", "In our tests on 16 gaps under 4 eV, HSE06 with the coupling was 0.2 eV narrower than measured on average, and it can be 1 eV narrower in an ionic crystal.", "Coordinates of k are in the reciprocal axes of the conventional cell."], "values": {"band_gap_eV": 2.63, "gap_type": "direct", "valence_top_at": "zone-boundary point k = (0.5, 0.5, 0)", "conduction_bottom_at": "zone-boundary point k = (0.5, 0.5, 0)", "least_direct_gap_eV": 2.63, "band_gap_with_spin_orbit_eV": 2.57, "gap_type_with_spin_orbit": "indirect, but nearly direct", "least_direct_gap_with_spin_orbit_eV": 2.6}, "structure": {"cell": {"a": 15.493, "b": 5.901, "c": 11.742, "beta": 110.46}, "sites": [["Sr", "4e", 0.1057, 0.1983, 0.3127], ["Sr", "4e", 0.3351, 0.2208, 0.1682], ["Sb", "4e", 0.1307, 0.7478, 0.5741], ["Sb", "4e", 0.3876, 0.6497, 0.9548], ["S", "4e", 0.1011, 0.7006, 0.2652], ["S", "4e", 0.1221, 0.1668, 0.0664], ["S", "4e", 0.2991, 0.7221, 0.1581], ["S", "4e", 0.3073, 0.2089, 0.4063], ["S", "4e", 0.4998, 0.0173, 0.6479]], "relaxed_in": "r²SCAN+rVV10", "starting_structure": "a guess, made by putting other elements into another crystal's structure, and relaxing or resizing it with learned potentials"}, "ground_state": {"method": "r²SCAN+rVV10", "program": "dft", "energy_above_hull_meV_per_atom": 2, "band_gap_eV": 2.21, "band_gap_with_spin_orbit_eV": 2.16, "magnetic_order": "none"}, "notes_on_the_results": {"notes": ["The valence bands are as high at the zone-boundary point k = (0, 0.5, 0), to within 0.01 eV."]}, "run_times": {"this_property": ["HSE06 single point with band energies, 2 runs (36 atoms, 9 k-points): 33 s (bands at 3 k-points) and 39 s (bands at 7 k-points) on 32 vCPUs (AMD EPYC).", "HSE06+SOC single point with band energies (36 atoms, 9 k-points, bands at 3 k-points): 3.3 min on 32 vCPUs (AMD EPYC).", "Together these used 2.4 vCPU-hours."]}}